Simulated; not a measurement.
{"formula": "BaAl2P2", "space_group": "P2_1/m", "property": "Bader charges", "method": {"name": "r²SCAN, with Bader's analysis of the density", "program": "our DFT code", "known_error": "In our tests on over 100 crystals, our DFT code's and VASP's mean charges of an element differed by 0.01 e in the median, and by about 0.3 e at most, in perchlorates, where our DFT code's match a calculation with all the electrons."}, "notes": ["A Bader charge is not an oxidation state: in a salt it's usually smaller, and in an alloy it also counts how the atoms share the space.", "Our own script averages the atoms' charges, and gives any maximum of the density on a bond between two like atoms of a non-metal or metalloid to those atoms."], "caution": "Some of these results are doubtful; see the notes after them.", "values": {"mean_charges_e": {"Ba": 1.36, "Al": null, "P": -2.14}, "mean_basin_volumes_Å3": {"Ba": 27.2, "Al": 11.1, "P": 34.7}, "electrons_outside_the_atoms_per_formula_unit": null}, "structure": {"cell": {"a": 9.715, "b": 3.968, "c": 12.589, "beta": 92.52}, "sites": [["Ba", "2e", 0.0545, 0.25, 0.3447], ["Ba", "2e", 0.6502, 0.25, 0.9042], ["Al", "2e", 0.0503, 0.25, 0.9078], ["Al", "2e", 0.262, 0.25, 0.7788], ["Al", "2e", 0.4663, 0.25, 0.3409], ["Al", "2e", 0.6796, 0.25, 0.4652], ["P", "2e", 0.0982, 0.25, 0.0973], ["P", "2e", 0.193, 0.25, 0.59], ["P", "2e", 0.5975, 0.25, 0.1764], ["P", "2e", 0.6803, 0.25, 0.656]], "relaxed_in": "r²SCAN", "starting_structure": "a guess, made by putting other elements into another crystal's structure, and relaxing or resizing it with learned potentials"}, "ground_state": {"method": "r²SCAN", "program": "our DFT code", "energy_above_hull_meV_per_atom": 55, "magnetic_order": "none"}, "notes_on_the_results": {"notes": ["The density has maxima away from the nuclei, whose 0.34 electrons per formula unit belong to no atom.", "Some are so faint that a small change of the density could remove them. Al has +1.63 e with them and about +1.46 without, so its charge is not settled.", "The basins leave out 2% of the cell, where the density is under 0.001 electrons per bohr³ or belongs to no atom.", "The remaining notes are on the crystal's structure and ground state.", "Another structure of this formula, one built by analogy with a form of BaGa₂P₂, in space group P2_1/c, lies 36 meV per atom below the crystal.", "In r²SCAN, a gap as narrow as this crystal's is often half the real one, or less."]}, "run_times": {"this_property": ["Our DFT code, r²SCAN single point with Bader charges (20 atoms, 84 k-points): 11 s on 16 vCPUs (AMD EPYC)."]}}